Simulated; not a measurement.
{"material": "P4/mmm TiAl(101) on Cm AlGa₃N₄(010) [wurtzite (11-20)]", "family": "metals on semiconductors and insulators", "design": {"substrate": "AlGa3N4", "film": "TiAl", "fit": 1}, "method": "One abrupt interface between two stoichiometric slabs in vacuum, at 0 K, with the film strained to the substrate. Indices are on the axes of each space group's standard setting. Each crystal was relaxed beforehand in r²SCAN+rVV10 in VASP. The learned potential PET-MAD ranked its faces and endings, and with D3 chose the arrangement, and but for magnetic metals and some other magnets set the film's thinning and inner displacements and each slab's far face, which DFT holds as they are. r²SCAN+rVV10 in our DFT code (PAW, 480 eV, dipole correction) relaxed up to 6 Å on each side of the interface, and the same atoms of each slab alone, for up to three pairs of endings. The values are those of the pair with the highest work of separation less the cost of its two cuts, which is the potential's less what the bare slabs gain in DFT. Band edges are those of the unstrained bulk crystals in HSE06, plus any spin–orbit shift from r²SCAN in VASP, lined up by the atoms' potentials in each slab's middle, and followed to the interface along any field there.", "check_against_measurements": {"summary": "The barriers were compared with published measurements on 249 pairs, whatever face was measured and with a pair's two barriers related by its measured gap, and were 0.45 eV off for electrons and 0.53 for holes (root mean square), with the largest misses on wide gaps. Their differences between two substrates under one metal beat predicting none, though for electrons only narrowly without the gaps of over 5 eV, but those between two metals on one substrate didn't: they were 0.44 eV off against 0.38, though 70% of those measured at 0.2 eV or more had the right sign. The works were compared with those of 62 pairs, mostly from liquid drops on ceramics or glass and then raised by 28% (the median by which the solid metals' calculated surface energies exceed their liquids' measured surface tensions), and were 0.76 J/m² too high on average, most of all on nitrides, SiC and diamond, and their differences were worse than predicting none (1.04 against 0.54 J/m²). The dipole is unchecked. Where two metals' barriers were calculated to differ by 0.65 eV or more, the measured difference was typically a third of that, so a ranking of metals is the calculation's, and may not hold in real contacts. The 25 electron barriers that were calculated at 0.6 eV or less, with 1.5 eV or more for holes, were 0.5 eV too low on average. About a fifth of the library was added after this comparison: most of its magnets, ordered alloys and semimetals, every crystal of over 24 atoms, and those with Pr, Nd or a noble gas. Eleven electron barriers with those metals, seven of them Cr's, were then 0.77 eV off, or 0.43 without Cr on BN, which was 2.2 eV too low. Three more were stopped unfinished.", "properties": {"electron barrier": {"bar": "missed, with an error in a change of substrate of 0.63 eV, against a bar of 0.40 and 1.31 for predicting no change", "least_change_taken_as_resolved": "0.65 eV"}, "hole barrier": {"bar": "missed, with an error in a change of substrate of 0.80 eV, against a bar of 0.40 and 1.71 for predicting no change", "least_change_taken_as_resolved": "0.8 eV"}}, "failed": {"a barrier's change between two metals on one substrate": "an error of 0.44 eV, against a bar of 0.40 and 0.38 for predicting no change", "work of separation": "an error in a change of 1.04 J/m², against a bar of 0.45 and 0.54 for predicting no change"}}, "known_limit": "Against measurements of liquid metals on crystals with a gap, this method's works of separation did worse than predicting no change. They are those of ideal, clean faces, and can be many times the measured ones, above all on diamond, SiC and nitrides. Our DFT code often warns that a k-mesh, which is shifted off Γ, lacks the crystal's symmetry. For 107 bulk crystals with that warning, the HSE06 gaps were within 0.1 eV of VASP's. Its effect on the slabs is untested.", "warnings": ["AlGa₃N₄ is a small ordered cell, which stands for a crystal whose mixed atoms are usually disordered. Its gap and band edges may differ from a random one's by a few tenths of an eV.", "Nothing tests how far the two crystals would react in time, or whether this interface could be grown. Other faces, endings or oxygen contents can give very different values."], "substrate": {"formula": "AlGa3N4", "space_group": "Cm", "lattice_lengths_A": [11.642, 3.161, 5.475], "face": "(010)", "cells_in_the_ending": 1, "outer_planes_before_relaxing": "AlGa₃N₄, AlGa₃N₄ at 1.6 Å", "on_the_relaxed_bare_face": "each element's outermost atom lies at a depth of 0.0 Å for N, 0.2 Å for Ga and 0.3 Å for Al", "hse06_gap_eV": 3.73, "r2scan_rvv10_gap_without_spin_orbit_coupling_eV": 2.87, "spin_orbit_coupling_included": true, "bare_ionisation_energy_eV": 6.68, "bare_electron_affinity_eV": 2.95}, "film": {"formula": "TiAl", "space_group": "P4/mmm", "lattice_lengths_A": [2.806, 2.806, 4.061], "face": "(101)", "cells_in_the_ending": 1, "outer_planes_before_relaxing": "TiAl, TiAl at 2.3 Å", "on_the_relaxed_bare_face": "each element's outermost atom lies at a depth of 0.0 Å for Al and 0.1 Å for Ti", "note": "The lattice lengths are the unstrained crystal's, and the bare levels the strained film's.", "bare_work_function_eV": 4.34}, "fit": "4 cells of TiAl(101) on 1 of AlGa₃N₄(010), with [010] along [001], in 56.3 Å² and 136 atoms; the film is strained by +4.1% and −2.4% in the plane and +0.1% along its normal", "values": {"electron_barrier_eV": 1.4, "hole_barrier_eV": 2.33, "work_of_separation_J_per_m2": 2.66, "shortest_distance_across_A": 1.96, "interface_dipole_eV": -0.01}, "standard_errors": {}, "definitions": {"electron_barrier_eV": "The substrate's conduction edge less the Fermi level.", "hole_barrier_eV": "The Fermi level less the substrate's valence edge.", "work_of_separation_J_per_m2": "The energy to part the interface into two relaxed slabs, with the film still strained.", "shortest_distance_across_A": "The shortest distance between an atom of the substrate and one of the film.", "interface_dipole_eV": "How far joining raises the film's levels against the substrate's, from where a common vacuum level puts them."}, "search": ["the learned potential PET-MAD, with D3's dispersion, relaxed 32 placings, and has a work of separation of 2.72 J/m² for this one", "AlGa₃N₄ ends, before relaxing and in one cell of its face, in AlGa₃N₄, AlGa₃N₄ at 1.6 Å", "TiAl ends, before relaxing and in one cell of its face, in TiAl, TiAl at 2.3 Å", "AlGa₃N₄'s indices are on its ordered cell's axes, and its (010) is the (11-20) face of its parent wurtzite", "TiAl's (101) is (111) on the fcc-like axes that are often used for it"], "other_endings": [], "bonding": "shortest distance across 1.96 Å (Al–N, the film's atom first); contacts within 1.17 times their covalent radii and 0.7 Å of both atoms' shortest: Al–N 3.6 per nm² at 1.96–1.97 Å, Ti–N 3.6 per nm² at 2.02–2.05 Å, Al–Ga 5.3 per nm² at 2.51–2.65 Å, Ti–Ga 7.1 per nm² at 2.58–2.74 Å, Al–Al 1.8 per nm² at 2.61 Å", "structure": {"cell_A": [[5.475, 0.0, 0.0], [0.001, 10.274, 0.0], [0.0, 0.0, 43.2]], "symbols": "Ga Ga Ga Al N N N N Ga Ga Ga Al N N N N Ga Ga Ga Al N N N N Ga Ga Ga Al N N N N Ga Ga Ga Al N N N N Ga Ga Ga Al N N N N Ga Ga Ga Al N N N N Ga Ga Ga Al N N N N Ga Ga Ga Al N N N N Ga Ga Ga Al N N N N Ga Ga Ga Al N N N N Ga Ga Ga Al N N N N Ti Al Ti Al Ti Al Ti Al Ti Al Ti Al Ti Al Ti Al Ti Al Ti Al Ti Al Ti Al Ti Al Ti Al Ti Al Ti Al Ti Al Ti Al Ti Al Ti Al", "substrate_atoms": 96, "positions_from_the_learned_potential_A": [[2.54, 5.03, 7.51], [1.08, 2.45, 7.53], [2.56, 10.17, 7.52], [1.09, 7.61, 7.55], [2.76, 3.22, 7.37], [0.88, 0.65, 7.26], [2.71, 8.36, 7.32], [0.9, 5.85, 7.31], [5.45, 0.0, 8.83], [3.67, 7.72, 8.84], [5.46, 5.15, 8.83], [3.66, 2.59, 8.87], [0.04, 8.32, 8.9], [3.65, 5.78, 8.88], [5.44, 3.2, 8.88], [3.65, 0.69, 8.87], [2.73, 5.14, 10.48], [0.92, 2.58, 10.49], [2.74, 0.01, 10.49], [0.92, 7.72, 10.49], [2.78, 3.17, 10.47], [0.9, 0.63, 10.45], [2.71, 8.34, 10.47], [0.91, 5.81, 10.46], [5.48, 10.27, 12.05], [3.65, 7.72, 12.05], [0.01, 5.16, 12.05], [3.65, 2.59, 12.05], [0.04, 8.31, 12.05], [3.65, 5.77, 12.05], [5.44, 3.21, 12.05], [3.66, 0.69, 12.05], [2.74, 5.14, 13.63], [0.91, 2.58, 13.63], [2.75, 0.02, 13.63], [0.92, 7.72, 13.63], [2.78, 3.17, 13.63], [0.91, 0.64, 13.63], [2.7, 8.34, 13.63], [0.92, 5.83, 13.63], [5.48, 10.27, 15.21], [3.65, 7.72, 15.21], [0.01, 5.16, 15.21], [3.65, 2.59, 15.21], [0.04, 8.31, 15.21], [3.65, 5.77, 15.21], [5.44, 3.21, 15.21], [3.66, 0.69, 15.21], [2.74, 5.14, 16.79], [0.91, 2.58, 16.79], [2.75, 0.02, 16.79], [0.92, 7.72, 16.79], [2.78, 3.17, 16.79], [0.91, 0.64, 16.79], [2.7, 8.34, 16.79], [0.92, 5.83, 16.79], [5.48, 10.27, 18.37], [3.65, 7.72, 18.37], [0.01, 5.16, 18.37], [3.65, 2.59, 18.37], [0.04, 8.31, 18.37], [3.65, 5.77, 18.37], [5.44, 3.21, 18.37], [3.66, 0.69, 18.37], [2.74, 5.14, 19.95], [0.92, 2.59, 19.93], [2.75, 0.02, 19.94], [0.92, 7.72, 19.93], [2.78, 3.18, 19.95], [0.92, 0.64, 19.94], [2.7, 8.35, 19.95], [0.93, 5.83, 19.95], [5.48, 10.27, 21.49], [3.66, 7.72, 21.5], [0.01, 5.15, 21.49], [3.66, 2.59, 21.49], [0.04, 8.32, 21.52], [3.65, 5.78, 21.57], [5.44, 3.2, 21.52], [3.66, 0.69, 21.56], [2.75, 5.15, 23.16], [0.92, 2.58, 23.09], [2.76, 0.02, 23.14], [0.91, 7.72, 23.08], [2.76, 3.2, 23.06], [0.93, 0.65, 23.06], [2.69, 8.35, 23.09], [0.93, 5.83, 23.07], [0.05, 0.02, 24.61], [3.63, 7.74, 24.62], [0.06, 5.16, 24.62], [3.67, 2.57, 24.53], [0.01, 8.31, 24.61], [3.59, 5.76, 24.84], [5.43, 3.18, 24.65], [3.6, 0.7, 24.79], [1.72, 10.04, 35.82], [3.09, 7.49, 35.94], [1.72, 6.51, 33.55], [3.09, 9.08, 33.58], [1.72, 8.13, 31.26], [3.09, 0.42, 31.26], [1.71, 9.75, 28.97], [3.08, 7.12, 29.01], [1.78, 6.14, 26.62], [3.05, 8.71, 26.91], [1.72, 4.9, 35.82], [3.09, 2.35, 35.94], [1.72, 1.37, 33.55], [3.09, 3.94, 33.58], [1.72, 2.99, 31.26], [3.09, 5.56, 31.26], [1.71, 4.61, 28.98], [3.09, 1.98, 29.0], [1.82, 1.02, 26.59], [3.05, 3.56, 26.91], [4.46, 10.04, 35.82], [0.35, 7.49, 35.94], [4.46, 6.51, 33.55], [0.35, 9.08, 33.58], [4.46, 8.13, 31.26], [0.35, 0.42, 31.26], [4.46, 9.69, 28.98], [0.37, 7.15, 28.92], [4.41, 6.18, 26.71], [0.38, 8.71, 26.56], [4.46, 4.9, 35.82], [0.35, 2.35, 35.94], [4.46, 1.37, 33.55], [0.35, 3.94, 33.58], [4.46, 2.99, 31.26], [0.35, 5.56, 31.26], [4.46, 4.55, 28.97], [0.38, 2.01, 28.91], [4.44, 1.05, 26.72], [0.39, 3.57, 26.57]], "relaxed_positions_A": [[2.54, 5.03, 7.51], [1.08, 2.45, 7.53], [2.56, 10.17, 7.52], [1.09, 7.61, 7.55], [2.76, 3.22, 7.37], [0.88, 0.65, 7.26], [2.71, 8.36, 7.32], [0.9, 5.85, 7.31], [5.45, 0.0, 8.83], [3.67, 7.72, 8.84], [5.46, 5.15, 8.83], [3.66, 2.59, 8.87], [0.04, 8.32, 8.9], [3.65, 5.78, 8.88], [5.44, 3.2, 8.88], [3.65, 0.69, 8.87], [2.73, 5.14, 10.48], [0.92, 2.58, 10.49], [2.74, 0.01, 10.49], [0.92, 7.72, 10.49], [2.78, 3.17, 10.47], [0.9, 0.63, 10.45], [2.71, 8.34, 10.47], [0.91, 5.81, 10.46], [5.48, 10.27, 12.05], [3.65, 7.72, 12.05], [0.01, 5.16, 12.05], [3.65, 2.59, 12.05], [0.04, 8.31, 12.05], [3.65, 5.77, 12.05], [5.44, 3.21, 12.05], [3.66, 0.69, 12.05], [2.74, 5.14, 13.63], [0.91, 2.58, 13.63], [2.75, 0.02, 13.63], [0.92, 7.72, 13.63], [2.78, 3.17, 13.63], [0.91, 0.64, 13.63], [2.7, 8.34, 13.63], [0.92, 5.83, 13.63], [5.48, 10.27, 15.21], [3.65, 7.72, 15.21], [0.01, 5.16, 15.21], [3.65, 2.59, 15.21], [0.04, 8.31, 15.21], [3.65, 5.77, 15.21], [5.44, 3.21, 15.21], [3.66, 0.69, 15.21], [2.74, 5.14, 16.79], [0.91, 2.58, 16.79], [2.75, 0.02, 16.79], [0.92, 7.72, 16.79], [2.78, 3.17, 16.79], [0.91, 0.64, 16.79], [2.7, 8.34, 16.79], [0.92, 5.83, 16.79], [5.48, 10.27, 18.37], [3.65, 7.72, 18.37], [0.01, 5.16, 18.37], [3.65, 2.59, 18.37], [0.04, 8.31, 18.37], [3.65, 5.77, 18.37], [5.44, 3.21, 18.37], [3.66, 0.69, 18.37], [2.75, 5.15, 19.97], [0.92, 2.59, 19.94], [2.75, 0.03, 19.96], [0.92, 7.73, 19.94], [2.78, 3.19, 19.94], [0.92, 0.65, 19.93], [2.71, 8.35, 19.95], [0.93, 5.83, 19.94], [5.49, 10.29, 21.51], [3.67, 7.74, 21.53], [0.02, 5.17, 21.51], [3.66, 2.61, 21.51], [0.04, 8.34, 21.5], [3.67, 5.8, 21.56], [5.45, 3.23, 21.5], [3.67, 0.71, 21.55], [2.77, 5.18, 23.17], [0.92, 2.62, 23.09], [2.78, 0.05, 23.17], [0.91, 7.76, 23.09], [2.76, 3.22, 23.07], [0.96, 0.69, 23.05], [2.7, 8.38, 23.1], [0.96, 5.87, 23.05], [0.13, 0.07, 24.65], [3.62, 7.78, 24.67], [0.12, 5.22, 24.65], [3.67, 2.62, 24.57], [-0.02, 8.39, 24.57], [3.61, 5.79, 24.84], [5.4, 3.28, 24.58], [3.64, 0.74, 24.8], [1.63, 9.86, 35.91], [3.0, 7.31, 36.03], [1.63, 6.33, 33.64], [3.01, 8.9, 33.67], [1.64, 7.95, 31.35], [3.0, 0.25, 31.35], [1.62, 9.55, 29.08], [3.0, 6.95, 29.08], [1.63, 5.93, 26.8], [2.95, 8.53, 26.97], [1.63, 4.72, 35.91], [3.0, 2.17, 36.03], [1.63, 1.2, 33.64], [3.0, 3.77, 33.67], [1.63, 2.82, 31.35], [3.0, 5.38, 31.35], [1.63, 4.41, 29.08], [3.01, 1.81, 29.08], [1.65, 0.81, 26.8], [2.95, 3.37, 26.97], [4.37, 9.86, 35.91], [0.26, 7.31, 36.03], [4.37, 6.33, 33.64], [0.27, 8.9, 33.67], [4.37, 7.95, 31.35], [0.27, 0.25, 31.35], [4.4, 9.51, 29.04], [0.27, 6.98, 29.02], [4.31, 6.05, 26.72], [0.3, 8.48, 26.5], [4.37, 4.72, 35.91], [0.26, 2.17, 36.03], [4.37, 1.2, 33.64], [0.27, 3.77, 33.67], [4.37, 2.82, 31.35], [0.27, 5.38, 31.35], [4.4, 4.37, 29.03], [0.27, 1.84, 29.02], [4.33, 0.92, 26.72], [0.3, 3.34, 26.5]], "largest_force_eV_per_A": 0.077}, "run_times": ["structure search with the learned potential PET-MAD and D3 (136 atoms): 270 s on 16 vCPUs (Intel Xeon).", "r²SCAN+rVV10 potentials and edges of a bulk crystal in our DFT code (8 atoms): 8 s on 16 vCPUs (Intel Xeon).", "HSE06 band edges of a bulk crystal in our DFT code (8 atoms): 14 s on 16 vCPUs (Intel Xeon).", "r²SCAN+rVV10 relaxation of a slab in our DFT code, 3 runs (40 to 136 atoms): 69 to 632 s each on 16 vCPUs (Intel Xeon).", "r²SCAN+rVV10 single point of a slab in our DFT code, 3 runs (40 to 136 atoms): 32 to 255 s each on 16 vCPUs (Intel Xeon)."]}